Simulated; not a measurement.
{"series": "Ordered monolayers: R–OH → RO* + ½ H₂; bare Cu(100); 3.94 molecules per nm²", "what_changes": "the tail", "about": "These values are gathered from the members' own records, and the series may have further members that aren't given here. A pair of members is compared in the methods that have both. The methods disagree on it if two put it in opposite orders, each by more than any stated margin, and it's otherwise too close to tell if one is within that margin. Signs are counted likewise. A percentage is null where the mean size is within the margin. Agreement between methods doesn't show that they're right.", "quantities": [{"quantity": "the energy of the equation, per molecule, in eV", "methods_and_checks": ["Plane-wave PAW DFT in VASP 6.6.1, at 0 K with no vibrations. rev-vdW-DF2 relaxed the structures, and r²SCAN+rVV10, optB88-vdW and BEEF-vdW are single points on those. These calculations missed our marks against measured monolayers, as their changes of work function are off by 69 to 87%, mostly too negative, and their energies are unchecked. A second, harder search of 55 random layers found a packing over 0.1 eV lower for 3 of them, by up to 0.3 eV (16%). It moved their changes of work function, which depend strongly on the packing, by about 0.14 eV (12%) on average, and by up to 1.6 eV."], "members": [{"member": "R = butyl", "rev-vdW-DF2": -0.66, "r²SCAN+rVV10": -0.88, "optB88-vdW": -0.85, "BEEF-vdW": -0.3}, {"member": "R = phenyl", "note": "A ring has leant over, and binds the metal through its own carbons, so its values are unlike an upright layer's, which in BEEF-vdW is often the lower.", "rev-vdW-DF2": -0.81, "r²SCAN+rVV10": -1.09, "optB88-vdW": -0.99, "BEEF-vdW": -0.35}, {"member": "R = octyl", "rev-vdW-DF2": -1.0, "r²SCAN+rVV10": -1.21, "optB88-vdW": -1.3, "BEEF-vdW": -0.67}, {"member": "R = dodecyl", "rev-vdW-DF2": -1.33, "r²SCAN+rVV10": -1.55, "optB88-vdW": -1.78, "BEEF-vdW": -0.82}, {"member": "R = octadecyl", "rev-vdW-DF2": -1.86, "r²SCAN+rVV10": -2.08, "optB88-vdW": -2.54, "BEEF-vdW": -1.25}], "agreement": {"margin": 0.1, "all methods": {"on_each_member's_sign": {"agree": 5, "disagree": 0}, "on_each_pair's_order": {"agree": 9, "disagree": 0, "too_close_to_tell": 1}}, "r²SCAN+rVV10 against rev-vdW-DF2": {"on_each_member's_sign": {"agree": 5, "disagree": 0}, "on_each_pair's_order": {"agree": 10, "disagree": 0}, "mean_difference": -0.23, "mean_absolute_difference_as_percent_of_the_mean_size": 20.3, "mean_absolute_difference_in_changes_between_members_as_percent_of_their_mean_size": 4.8}, "optB88-vdW against rev-vdW-DF2": {"on_each_member's_sign": {"agree": 5, "disagree": 0}, "on_each_pair's_order": {"agree": 10, "disagree": 0}, "mean_difference": -0.36, "mean_absolute_difference_as_percent_of_the_mean_size": 31.8, "mean_absolute_difference_in_changes_between_members_as_percent_of_their_mean_size": 43.2}, "BEEF-vdW against rev-vdW-DF2": {"on_each_member's_sign": {"agree": 5, "disagree": 0}, "on_each_pair's_order": {"agree": 9, "disagree": 0, "too_close_to_tell": 1}, "mean_difference": 0.454, "mean_absolute_difference_as_percent_of_the_mean_size": 40.1, "mean_absolute_difference_in_changes_between_members_as_percent_of_their_mean_size": 24.3}}}, {"quantity": "the change of work function, in eV", "methods_and_checks": ["Plane-wave PAW DFT in VASP 6.6.1, at 0 K with no vibrations. rev-vdW-DF2 relaxed the structures, and r²SCAN+rVV10, optB88-vdW and BEEF-vdW are single points on those. These calculations missed our marks against measured monolayers, as their changes of work function are off by 69 to 87%, mostly too negative, and their energies are unchecked. A second, harder search of 55 random layers found a packing over 0.1 eV lower for 3 of them, by up to 0.3 eV (16%). It moved their changes of work function, which depend strongly on the packing, by about 0.14 eV (12%) on average, and by up to 1.6 eV."], "members": [{"member": "R = butyl", "rev-vdW-DF2": -1.33, "r²SCAN+rVV10": -1.35, "optB88-vdW": -1.34, "BEEF-vdW": -1.19}, {"member": "R = phenyl", "note": "A ring has leant over, and binds the metal through its own carbons, so its values are unlike an upright layer's, which in BEEF-vdW is often the lower.", "rev-vdW-DF2": -0.55, "r²SCAN+rVV10": -0.55, "optB88-vdW": -0.5, "BEEF-vdW": -0.37}, {"member": "R = octyl", "rev-vdW-DF2": -1.52, "r²SCAN+rVV10": -1.54, "optB88-vdW": -1.47, "BEEF-vdW": -1.38}, {"member": "R = dodecyl", "rev-vdW-DF2": -0.67, "r²SCAN+rVV10": -0.67, "optB88-vdW": -0.63, "BEEF-vdW": -0.5}, {"member": "R = octadecyl", "rev-vdW-DF2": -0.68, "r²SCAN+rVV10": -0.68, "optB88-vdW": -0.64, "BEEF-vdW": -0.51}], "agreement": {"margin": 0.3, "all methods": {"on_each_member's_sign": {"agree": 5, "disagree": 0}, "on_each_pair's_order": {"agree": 6, "disagree": 0, "too_close_to_tell": 4}}, "r²SCAN+rVV10 against rev-vdW-DF2": {"on_each_member's_sign": {"agree": 5, "disagree": 0}, "on_each_pair's_order": {"agree": 6, "disagree": 0, "too_close_to_tell": 4}, "mean_difference": -0.008, "mean_absolute_difference_as_percent_of_the_mean_size": 0.8, "mean_absolute_difference_in_changes_between_members_as_percent_of_their_mean_size": 2.3}, "optB88-vdW against rev-vdW-DF2": {"on_each_member's_sign": {"agree": 5, "disagree": 0}, "on_each_pair's_order": {"agree": 6, "disagree": 0, "too_close_to_tell": 4}, "mean_difference": 0.034, "mean_absolute_difference_as_percent_of_the_mean_size": 4.0, "mean_absolute_difference_in_changes_between_members_as_percent_of_their_mean_size": 5.0}, "BEEF-vdW against rev-vdW-DF2": {"on_each_member's_sign": {"agree": 5, "disagree": 0}, "on_each_pair's_order": {"agree": 6, "disagree": 0, "too_close_to_tell": 4}, "mean_difference": 0.16, "mean_absolute_difference_as_percent_of_the_mean_size": 16.8, "mean_absolute_difference_in_changes_between_members_as_percent_of_their_mean_size": 4.2}}}]}